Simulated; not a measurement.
{"series": "Adsorption of the dimethylaminosilanes on amorphous Si₃N₄ with 4.3 NH₂ and 4.3 NH per nm²", "what_changes": "the number of amino groups", "about": "These values are gathered from the members' own records, and the series may have further members that aren't given here. A pair of members is compared in the methods that have both. The methods disagree on it if two put it in opposite orders, each by more than any stated margin, and it's otherwise too close to tell if one is within that margin. Signs are counted likewise. A percentage is null where the mean size is within the margin. Agreement between methods doesn't show that they're right.", "quantities": [{"quantity": "adsorption energy, in eV", "methods_and_checks": ["Plane-wave PAW DFT, with one adsorbate in a periodic slab's cell. A learned potential proposed the poses, r²SCAN+rVV10 relaxed the best, and the other functionals took its lowest structure, which they relaxed again on metals and left as it was elsewhere, so another form may be lower in them. Each value is for the lowest structure found in which the adsorbate stays whole, counted from the clean slab and the free adsorbate, and is negative for binding. A member that reacted in every start, or in effect in its lowest structure, is missing. Reactions weren't searched for and no barrier was calculated, so a member with no remark on a lower product may be only metastable too. Members can also differ in their cell, as each one's coverage shows, and unlike surfaces in their slab's thickness and in how fully they're ended."], "members": [{"member": "SiH4", "note": "0.9 per nm²; no bond to the surface; counted from a metastable form of the clean slab; its class is unchecked against measurements", "r²SCAN+rVV10": -0.37, "rev-vdW-DF2": -0.34, "RPBE-D3": -0.39, "HSE06-D3": -0.48, "ωB97M-V": -0.42}, {"member": "SiH3(NMe2)", "note": "0.9 per nm²; hydrogen-bonded; counted from a metastable form of the clean slab; its class is unchecked against measurements", "r²SCAN+rVV10": -0.59, "rev-vdW-DF2": -0.55, "RPBE-D3": -0.61, "HSE06-D3": -0.73, "ωB97M-V": -0.64}, {"member": "SiH(NMe2)3", "note": "0.9 per nm²; no bond to the surface; counted from a metastable form of the clean slab; its class is unchecked against measurements", "r²SCAN+rVV10": -0.79, "rev-vdW-DF2": -0.7, "RPBE-D3": -0.82, "HSE06-D3": -0.93, "ωB97M-V": -0.91}], "agreement": {"margin": 0.05, "all methods": {"on_each_member's_sign": {"agree": 3, "disagree": 0}, "on_each_pair's_order": {"agree": 3, "disagree": 0}}, "rev-vdW-DF2 against r²SCAN+rVV10": {"on_each_member's_sign": {"agree": 3, "disagree": 0}, "on_each_pair's_order": {"agree": 3, "disagree": 0}, "mean_difference": 0.0533, "mean_absolute_difference_as_percent_of_the_mean_size": 9.1, "mean_absolute_difference_in_changes_between_members_as_percent_of_their_mean_size": 14.3}, "RPBE-D3 against r²SCAN+rVV10": {"on_each_member's_sign": {"agree": 3, "disagree": 0}, "on_each_pair's_order": {"agree": 3, "disagree": 0}, "mean_difference": -0.0233, "mean_absolute_difference_as_percent_of_the_mean_size": 4.0, "mean_absolute_difference_in_changes_between_members_as_percent_of_their_mean_size": 2.4}, "HSE06-D3 against r²SCAN+rVV10": {"on_each_member's_sign": {"agree": 3, "disagree": 0}, "on_each_pair's_order": {"agree": 3, "disagree": 0}, "mean_difference": -0.13, "mean_absolute_difference_as_percent_of_the_mean_size": 22.3, "mean_absolute_difference_in_changes_between_members_as_percent_of_their_mean_size": 7.1}, "ωB97M-V against r²SCAN+rVV10": {"on_each_member's_sign": {"agree": 3, "disagree": 0}, "on_each_pair's_order": {"agree": 3, "disagree": 0}, "mean_difference": -0.0733, "mean_absolute_difference_as_percent_of_the_mean_size": 12.6, "mean_absolute_difference_in_changes_between_members_as_percent_of_their_mean_size": 16.7}}}]}